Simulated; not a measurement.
{"reaction": "HfCl4 + SiH2I2 → HfCl3I + SiH2ClI", "what": "Exchange of ligands in the gas: Cl on Hf changes places with I on the Si of SiH2I2.", "about": "One reaction of two uncharged molecules in the gas. The first is a precursor for atomic layer or chemical vapour deposition, a fragment of one or the product of its earlier exchanges, and the other a co-reactant, etchant, by-product or radical that it may meet. Such reactions run where doses overlap, and are only analogues of those on a surface. The reaction was listed by rule, so the same pair may react faster in another way, and its molecules may never have been made. Each is taken as a monomer, though some, such as BH3 and many of Al's, dimerise. Formulas show which atoms are joined, and no multiple bonds.", "method": {"program": "PySCF 2.15.1, in Gaussian basis sets with density fitting. Elements beyond Kr have scalar-relativistic core potentials, and lighter ones no relativity.", "search": "The learned potential OrbMol-v2 searched each molecule's shapes, conformers and spins. It sought the path from random guesses with the bonds half made, and by drawing the free molecules together, and followed each saddle down on both sides. Isomers of one complex are taken to interconvert freely.", "structures": "The lowest few forms of each molecule and the lowest path's saddles were relaxed in ωB97X-D3(BJ), in def2-TZVP with def2-SVP on C and H. So were that path's intermediates, and the reactants' complex and the deepest one where the potential binds them by over 34 kJ/mol, in one whole spin. That functional also gave the harmonic vibrations (by finite differences), the dipoles, the Mayer bond orders and the Hirshfeld charges, whose free atoms are spherical, spin-restricted Hartree–Fock ones.", "energies": "Single points on those structures in def2-TZVPD, with no counterpoise correction. ωB97M-V is the main method, and each molecule has the spin that is lowest in it. Open shells are unrestricted, and so is a singlet saddle, pair's complex or molecule with a partly filled d shell, where ωB97X-D3(BJ) finds that lower. Those states were tested for stability only in that functional, from which the others start. The d⁰ molecules of Cr, Ru and Os were tested too, unless a doubt says otherwise, but are taken as open shells only where all four functionals prefer that by 8 kJ/mol or more, since exact exchange favours it. Other singlet molecules are restricted and untested. r²SCAN has no exact exchange, and usually puts barriers too low. Spin–orbit coupling is left out, but for the levels of free O, OH and halogen atoms, which are from separate first-order PBE0 runs in our DFT code.", "CCSD(T)": "On restricted Hartree–Fock orbitals with a frozen core, in def2-TZVPP, plus MP2's change on going to def2-QZVPP. It isn't extrapolated to a complete basis. Transition metals' outer s and p shells, and the d shells of Ga to Br and In to I, are correlated in these valence bases with no counterpoise correction, which overbinds their saddles and complexes (by up to 26 kJ/mol, or 39%, in a few tests in MP2).", "thermal_terms": "Ideal gases at 1 bar, of rigid rotors with unscaled harmonic vibrations, each in one conformer. The entropy of modes under about 100 cm⁻¹ is damped by Grimme's formula. All the methods share these terms.", "rates": "Transition-state theory from the free reactants over each saddle, with Eckart's tunnelling. That is in series with their meeting, as hard spheres 5 Å across, and with the products' parting, by detailed balance with such a meeting (or for a single product, with its falling apart at kT/h). They're forward rates, in the limit of high pressure, with any complex in a steady state. An error of 10 kJ/mol changes one eightfold at 300 °C. The shared entropies' error can be tenfold too, and isn't in the spread."}, "known_errors": ["Against measurements on small molecules, ωB97M-V missed three of our five marks. Its reaction enthalpies are off by 7 kJ/mol on average (8%) in 27 cases with no transition metal, which passed, and by 20 (24%) in 14 with one, which missed. Its 16 rates of abstraction are off threefold on average, which passed. Its 12 other rates are off twentyfold, and their changes between like cases by 106%, which missed. The worst are its only two of transition metals: Ti(NMe2)4 with NH3 is ten million times too slow, for no known reason, and Fe(CO)4 with H2, which changes spin, 20,000 times too fast. Its 20 activation energies are off by 7 kJ/mol (42%), which missed. In that order CCSD(T), which lacks that Ti case, is off by 6%, 16%, elevenfold, eightfold and 21%. Four more cases have no calculated rate. Nearly all the rates are of silanes and germanes, and none is of Mo, W, Ru, Rh or Ir, nor of an exchange between centres, a silylation, an addition to an oxo or a transfer of O.", "In 47 random cases with a rate, most of them small, a separate search from other random starts gave one over ten times higher in 1 (2%), by 300,000 times, and over ten times lower in 2.", "DFT refines only the potential's lowest saddle for a stage, unless that fails. "], "molecules": {"HfCl4": {"spin": "singlet", "reacting_bonds": ["Hf–Cl 2.31 Å, order 1.17"], "charges_e": ["Hf +0.66"], "dipole_D": 0.0, "symmetry_number": 12}, "SiH2I2": {"spin": "singlet", "reacting_bonds": ["Si–I 2.41 Å, order 1.18"], "charges_e": ["Si +0.24"], "dipole_D": 0.84, "symmetry_number": 2}, "HfCl3I": {"spin": "singlet", "reacting_bonds": ["Hf–I 2.65 Å, order 1.21"], "charges_e": ["Hf +0.59"], "dipole_D": 0.43, "symmetry_number": 3}, "SiH2ClI": {"spin": "singlet", "reacting_bonds": ["Si–Cl 2.04 Å, order 1.18"], "charges_e": ["Si +0.30"], "dipole_D": 1.06, "symmetry_number": 1}}, "reaction_enthalpy_at_298_K_kJ_mol": {"ωB97M-V": 3.0, "PW6B95-D3(BJ)": 2.3, "PBE0-D3(BJ)": 4.0, "r²SCAN-D4": 3.7, "CCSD(T)": 1.1, "range": "2.9 kJ/mol, of values near zero", "signs": "too near zero to tell"}, "of_which_zero_point_kJ_mol": 0.8, "reaction_entropy_at_298_K_J_mol_K": 14.5, "ωB97M-V_reaction_free_energy_at_1_bar_kJ_mol": {"100 °C": -2.3, "200 °C": -3.6, "300 °C": -4.8, "400 °C": -6.0}, "paths": [{"whole_spin": "singlet", "tries": 240, "path": "The lowest found. A lower one may exist.", "stages": [{"saddle_between": "the reactants' complex and the products' complex, by descents in DFT", "imaginary_mode_cm-1": "115i", "enthalpy_over_the_free_reactants_at_298_K_kJ_mol": {"ωB97M-V": 79.7, "PW6B95-D3(BJ)": 69.3, "PBE0-D3(BJ)": 70.2, "r²SCAN-D4": 78.7, "CCSD(T)": 78.6, "range": "10.4 kJ/mol, 14% of their mean size", "signs": "agree"}, "of_which_zero_point_kJ_mol": 2.9, "entropy_at_298_K_J_mol_K": -168.0, "parting": ["Hf–Cl 2.58 Å, order 0.53", "Si–I 2.74 Å, order 0.63"], "forming": ["Hf–I 2.80 Å, order 0.72", "Si–Cl 2.31 Å, order 0.68"], "charge_on_the_first_reactants_atoms_e": -0.06, "structure_Å": "Hf 0.00 0.00 0.00; Cl 1.07 1.11 1.75; Cl -1.80 -1.39 -1.23; Cl 1.74 -1.05 -1.10; Cl -0.82 1.83 -1.18; I -1.18 -1.63 1.95; Si -2.13 -3.31 0.01; H -0.81 -3.93 -0.15; H -3.05 -3.65 -1.09; I -3.41 -4.45 1.77"}]}], "rates": {"°C": [100, 200, 300, 400], "log10_rate_constant_cm3_per_molecule_and_s": {"ωB97M-V": [-26.4, -24.0, -22.4, -21.2], "PW6B95-D3(BJ)": [-25.0, -22.8, -21.4, -20.4], "PBE0-D3(BJ)": [-25.1, -22.9, -21.5, -20.5], "r²SCAN-D4": [-26.3, -23.9, -22.3, -21.1], "CCSD(T)": [-26.3, -23.9, -22.3, -21.1], "range": [1.4, 1.2, 1.0, 0.8]}, "ωB97M-V_log10_chance_per_collision": [-16.7, -14.3, -12.7, -11.6], "ωB97M-V_limited_at_300_°C_by": "a saddle", "ωB97M-V_tunnelling_factor_at_the_highest_saddle": [1.0, 1.0, 1.0, 1.0]}, "run_times": ["search over shapes, conformers and spins, with the learned potential OrbMol-v2, 4 runs (5 atoms): 13 to 17 s each on 4 vCPUs (AMD EPYC, Intel Xeon).", "ωB97X-D3(BJ) relaxations and vibrations, and single points in four functionals, in PySCF, 2 runs (5 atoms): 181 to 230 s each on 8 vCPUs (AMD EPYC).", "ωB97X-D3(BJ) relaxations and vibrations, and single points in four functionals, in PySCF, 2 runs (5 atoms): 95 to 118 s each on 4 vCPUs (AMD EPYC).", "search for a reaction's path, with the learned potential OrbMol-v2, 2 runs (10 atoms): 217 to 433 s each on 16 vCPUs (AMD EPYC).", "ωB97X-D3(BJ) saddle search and vibrations, and single points in four functionals, in PySCF (10 atoms): 3,309 s on 16 vCPUs (Intel Xeon).", "CCSD(T) in a triple-zeta basis, and MP2 in that and a quadruple-zeta one, in PySCF (10 atoms): 4,859 s on 32 vCPUs (Intel Xeon).", "CCSD(T) in a triple-zeta basis, and MP2 in that and a quadruple-zeta one, in PySCF, 3 runs (5 atoms): 122 to 703 s each on 8 vCPUs (AMD EPYC).", "CCSD(T) in a triple-zeta basis, and MP2 in that and a quadruple-zeta one, in PySCF (5 atoms): 82 s on 4 vCPUs (AMD EPYC)."]}